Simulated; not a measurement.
{"series": "Au clusters on bare θ-TaN(0001), ending in Ta", "what_changes": "the number of atoms", "about": "These values are gathered from the members' own records, and the series may have further members that aren't given here. A pair of members is compared in the methods that have both. The methods disagree on it if two put it in opposite orders, each by more than any stated margin, and it's otherwise too close to tell if one is within that margin. Signs are counted likewise. A percentage is null where the mean size is within the margin. Agreement between methods doesn't show that they're right.", "quantities": [{"quantity": "heaped less flat, for the whole cluster (positive if flat is lower), in eV", "methods_and_checks": ["Slab DFT in our DFT code, on the lowest flat and heaped clusters that a search with learned potentials and DFT found. Each semilocal method relaxed those, and any hybrid's or VASP's values are single points. A positive binding is a gain. One that breaks or much stretches a bond of the slab counts as reacted, and is used only where no other was found, or where most clusters react. A cluster is heaped if an atom sits on top of others, or stands over 1.2 Å above one and clearly further from the slab, so an upright one counts. Any other is called flat, and can be tilted, puckered or even three-dimensional. Either may be a saddle. This method missed our own marks against measurements. In r²SCAN+rVV10, dimers' binding on metals had a median error of 47% (0.09 eV; always guessing the measured median gives 34%), too strong in 6 of 14, with the right sign in 10 of 11 changes over 0.1 eV. Lone atoms' binding, nearly all on metals, had a median error of 26% (0.53 eV; always guessing the measured median gives 15%), too strong in 21 of 26, with the right sign in 48 of 62 changes over 0.1 eV. Whether the flat cluster of six is the lower gave the observed wetting in 50 of 59 pairs, and wrongly said 'wets' in 9 and 'does not wet' in 0, while guessing that metals alone are wetted gets 50. No nitride, silica or passivated face was among these. The search can miss a form's lowest cluster, and the slab, its mesh or a sheet's cell can be too small. A search of twice the effort from another seed, on 25 random pairs whose surface mostly stays intact, ended over 0.1 eV lower for 8 of 129 structures and as much higher for 1 (by at most 1.2 eV, or 11% of that one's binding against free atoms). It found 6 forms that the first hadn't, and missed 3. With a denser mesh (and a metal one layer thicker) or a wider sheet, the binding per atom of 12 clusters of four against free atoms moved by at most 0.09 eV (2%). Heaped less flat moved by at most 0.11 eV (10% of its mean size), but for one case whose new search missed the lowest heap, by 2.0 eV."], "members": [{"member": "2 atoms", "note": "Its own record lists doubts.", "PBEsol": 2.52, "r²SCAN+rVV10": 2.62, "RPBE": 1.93}, {"member": "3 atoms", "note": "Its own record lists doubts.", "PBEsol": 1.63, "r²SCAN+rVV10": 1.72, "RPBE": 1.25}, {"member": "4 atoms", "note": "Its own record lists doubts.", "PBEsol": 1.21, "r²SCAN+rVV10": 1.32, "RPBE": 0.94}, {"member": "5 atoms", "note": "Its own record lists doubts.", "PBEsol": 1.23, "r²SCAN+rVV10": 1.26, "RPBE": 0.78}, {"member": "6 atoms", "note": "Its own record lists doubts.", "PBEsol": 1.23, "r²SCAN+rVV10": 1.27, "RPBE": 0.82}], "agreement": {"all methods": {"on_each_member's_sign": {"agree": 5, "disagree": 0}, "on_each_pair's_order": {"agree": 7, "disagree": 0, "too_close_to_tell": 3}}, "r²SCAN+rVV10 against PBEsol": {"on_each_member's_sign": {"agree": 5, "disagree": 0}, "on_each_pair's_order": {"agree": 7, "disagree": 0, "too_close_to_tell": 3}, "mean_difference": 0.074, "mean_absolute_difference_as_percent_of_the_mean_size": 4.7, "mean_absolute_difference_in_changes_between_members_as_percent_of_their_mean_size": 7.3}, "RPBE against PBEsol": {"on_each_member's_sign": {"agree": 5, "disagree": 0}, "on_each_pair's_order": {"agree": 7, "disagree": 0, "too_close_to_tell": 3}, "mean_difference": -0.42, "mean_absolute_difference_as_percent_of_the_mean_size": 26.9, "mean_absolute_difference_in_changes_between_members_as_percent_of_their_mean_size": 23.5}}}, {"quantity": "binding of the last atom, against a lone adatom, in eV", "methods_and_checks": ["Slab DFT in our DFT code, on the lowest flat and heaped clusters that a search with learned potentials and DFT found. Each semilocal method relaxed those, and any hybrid's or VASP's values are single points. A positive binding is a gain. One that breaks or much stretches a bond of the slab counts as reacted, and is used only where no other was found, or where most clusters react. A cluster is heaped if an atom sits on top of others, or stands over 1.2 Å above one and clearly further from the slab, so an upright one counts. Any other is called flat, and can be tilted, puckered or even three-dimensional. Either may be a saddle. This method missed our own marks against measurements. In r²SCAN+rVV10, dimers' binding on metals had a median error of 47% (0.09 eV; always guessing the measured median gives 34%), too strong in 6 of 14, with the right sign in 10 of 11 changes over 0.1 eV. Lone atoms' binding, nearly all on metals, had a median error of 26% (0.53 eV; always guessing the measured median gives 15%), too strong in 21 of 26, with the right sign in 48 of 62 changes over 0.1 eV. Whether the flat cluster of six is the lower gave the observed wetting in 50 of 59 pairs, and wrongly said 'wets' in 9 and 'does not wet' in 0, while guessing that metals alone are wetted gets 50. No nitride, silica or passivated face was among these. The search can miss a form's lowest cluster, and the slab, its mesh or a sheet's cell can be too small. A search of twice the effort from another seed, on 25 random pairs whose surface mostly stays intact, ended over 0.1 eV lower for 8 of 129 structures and as much higher for 1 (by at most 1.2 eV, or 11% of that one's binding against free atoms). It found 6 forms that the first hadn't, and missed 3. With a denser mesh (and a metal one layer thicker) or a wider sheet, the binding per atom of 12 clusters of four against free atoms moved by at most 0.09 eV (2%). Heaped less flat moved by at most 0.11 eV (10% of its mean size), but for one case whose new search missed the lowest heap, by 2.0 eV."], "members": [{"member": "2 atoms", "note": "Its own record lists doubts.", "RPBE": -0.14}, {"member": "3 atoms", "note": "Its own record lists doubts.", "RPBE": -0.13}, {"member": "4 atoms", "note": "Its own record lists doubts.", "RPBE": -0.26}, {"member": "5 atoms", "note": "Its own record lists doubts.", "RPBE": -0.3}, {"member": "6 atoms", "note": "Its own record lists doubts.", "PBEsol": 0.01, "RPBE": -0.28}]}, {"quantity": "energy per atom over the bulk metal, in eV", "methods_and_checks": ["Slab DFT in our DFT code, on the lowest flat and heaped clusters that a search with learned potentials and DFT found. Each semilocal method relaxed those, and any hybrid's or VASP's values are single points. A positive binding is a gain. One that breaks or much stretches a bond of the slab counts as reacted, and is used only where no other was found, or where most clusters react. A cluster is heaped if an atom sits on top of others, or stands over 1.2 Å above one and clearly further from the slab, so an upright one counts. Any other is called flat, and can be tilted, puckered or even three-dimensional. Either may be a saddle. This method missed our own marks against measurements. In r²SCAN+rVV10, dimers' binding on metals had a median error of 47% (0.09 eV; always guessing the measured median gives 34%), too strong in 6 of 14, with the right sign in 10 of 11 changes over 0.1 eV. Lone atoms' binding, nearly all on metals, had a median error of 26% (0.53 eV; always guessing the measured median gives 15%), too strong in 21 of 26, with the right sign in 48 of 62 changes over 0.1 eV. Whether the flat cluster of six is the lower gave the observed wetting in 50 of 59 pairs, and wrongly said 'wets' in 9 and 'does not wet' in 0, while guessing that metals alone are wetted gets 50. No nitride, silica or passivated face was among these. The search can miss a form's lowest cluster, and the slab, its mesh or a sheet's cell can be too small. A search of twice the effort from another seed, on 25 random pairs whose surface mostly stays intact, ended over 0.1 eV lower for 8 of 129 structures and as much higher for 1 (by at most 1.2 eV, or 11% of that one's binding against free atoms). It found 6 forms that the first hadn't, and missed 3. With a denser mesh (and a metal one layer thicker) or a wider sheet, the binding per atom of 12 clusters of four against free atoms moved by at most 0.09 eV (2%). Heaped less flat moved by at most 0.11 eV (10% of its mean size), but for one case whose new search missed the lowest heap, by 2.0 eV."], "members": [{"member": "2 atoms", "note": "Its own record lists doubts.", "PBEsol": -0.86, "r²SCAN+rVV10": -0.86, "RPBE": -1.09}, {"member": "3 atoms", "note": "Its own record lists doubts.", "PBEsol": -0.87, "r²SCAN+rVV10": -0.87, "RPBE": -1.07}, {"member": "4 atoms", "note": "Its own record lists doubts.", "PBEsol": -0.87, "r²SCAN+rVV10": -0.86, "RPBE": -1.03}, {"member": "5 atoms", "note": "Its own record lists doubts.", "PBEsol": -0.87, "r²SCAN+rVV10": -0.86, "RPBE": -0.99}, {"member": "6 atoms", "note": "Its own record lists doubts.", "PBEsol": -0.87, "r²SCAN+rVV10": -0.86, "RPBE": -0.98}], "agreement": {"margin": 0.04, "all methods": {"on_each_member's_sign": {"agree": 5, "disagree": 0}, "on_each_pair's_order": {"agree": 0, "disagree": 0, "too_close_to_tell": 10}}, "r²SCAN+rVV10 against PBEsol": {"on_each_member's_sign": {"agree": 5, "disagree": 0}, "on_each_pair's_order": {"agree": 0, "disagree": 0, "too_close_to_tell": 10}, "mean_difference": 0.006, "mean_absolute_difference_as_percent_of_the_mean_size": 0.7, "mean_absolute_difference_in_changes_between_members_as_percent_of_their_mean_size": null}, "RPBE against PBEsol": {"on_each_member's_sign": {"agree": 5, "disagree": 0}, "on_each_pair's_order": {"agree": 0, "disagree": 0, "too_close_to_tell": 10}, "mean_difference": -0.164, "mean_absolute_difference_as_percent_of_the_mean_size": 18.9, "mean_absolute_difference_in_changes_between_members_as_percent_of_their_mean_size": null}}}]}